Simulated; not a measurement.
{"series": "Adsorption of the compounds MF3 on AlN(0001), with NH₂ on three in four of the top Al atoms and NH₃ on the rest", "what_changes": "the central atom M", "about": "These values are gathered from the members' own records, and the series may have further members that aren't given here. A pair of members is compared in the methods that have both. The methods disagree on it if two put it in opposite orders, each by more than any stated margin, and it's otherwise too close to tell if one is within that margin. Signs are counted likewise. A percentage is null where the mean size is within the margin. Agreement between methods doesn't show that they're right.", "quantities": [{"quantity": "adsorption energy, in eV", "methods_and_checks": ["Plane-wave PAW DFT, with one adsorbate in a periodic slab's cell. A learned potential proposed the poses, r²SCAN+rVV10 relaxed the best, and the other functionals took its lowest structure, which they relaxed again on metals and left as it was elsewhere, so another form may be lower in them. Each value is for the lowest structure found in which the adsorbate stays whole, counted from the clean slab and the free adsorbate, and is negative for binding. A member that reacted in every start, or in effect in its lowest structure, is missing. Reactions weren't searched for and no barrier was calculated, so a member with no remark on a lower product may be only metastable too. Members can also differ in their cell, as each one's coverage shows, and unlike surfaces in their slab's thickness and in how fully they're ended."], "members": [{"member": "BF3", "note": "1.0 per nm²; B bonded to the surface's N at 1.61 Å, hydrogen-bonded; its class is unchecked against measurements", "r²SCAN+rVV10": -1.2, "rev-vdW-DF2": -1.0, "RPBE-D3": -0.95, "HSE06-D3": -1.11, "ωB97M-V": -1.11}, {"member": "NF3", "note": "1.0 per nm²; no bond to the surface; its class is unchecked against measurements", "r²SCAN+rVV10": -0.2, "rev-vdW-DF2": -0.14, "RPBE-D3": -0.11, "HSE06-D3": -0.13, "ωB97M-V": -0.19}, {"member": "ClF3", "note": "1.0 per nm²; Cl partly bonded to the surface's N at 2.30 Å, hydrogen-bonded; the search also met a lower product of a reaction, at -3.58 eV in r²SCAN+rVV10; its class is unchecked against measurements", "r²SCAN+rVV10": -0.98, "rev-vdW-DF2": -0.98, "RPBE-D3": -0.91, "HSE06-D3": -0.64, "ωB97M-V": -0.43}], "agreement": {"margin": 0.05, "all methods": {"on_each_member's_sign": {"agree": 3, "disagree": 0}, "on_each_pair's_order": {"agree": 2, "disagree": 0, "too_close_to_tell": 1}}, "rev-vdW-DF2 against r²SCAN+rVV10": {"on_each_member's_sign": {"agree": 3, "disagree": 0}, "on_each_pair's_order": {"agree": 2, "disagree": 0, "too_close_to_tell": 1}, "mean_difference": 0.0867, "mean_absolute_difference_as_percent_of_the_mean_size": 10.9, "mean_absolute_difference_in_changes_between_members_as_percent_of_their_mean_size": 20.0}, "RPBE-D3 against r²SCAN+rVV10": {"on_each_member's_sign": {"agree": 3, "disagree": 0}, "on_each_pair's_order": {"agree": 2, "disagree": 0, "too_close_to_tell": 1}, "mean_difference": 0.137, "mean_absolute_difference_as_percent_of_the_mean_size": 17.2, "mean_absolute_difference_in_changes_between_members_as_percent_of_their_mean_size": 18.0}, "HSE06-D3 against r²SCAN+rVV10": {"on_each_member's_sign": {"agree": 3, "disagree": 0}, "on_each_pair's_order": {"agree": 3, "disagree": 0}, "mean_difference": 0.167, "mean_absolute_difference_as_percent_of_the_mean_size": 21.0, "mean_absolute_difference_in_changes_between_members_as_percent_of_their_mean_size": 27.0}, "ωB97M-V against r²SCAN+rVV10": {"on_each_member's_sign": {"agree": 3, "disagree": 0}, "on_each_pair's_order": {"agree": 3, "disagree": 0}, "mean_difference": 0.217, "mean_absolute_difference_as_percent_of_the_mean_size": 27.3, "mean_absolute_difference_in_changes_between_members_as_percent_of_their_mean_size": 54.0}}}]}